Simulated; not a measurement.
{"property": "how strain changes a point defect's energies", "host": "polar Hf0.5Zr0.5O2 with its cations ordered", "formula": "HfZrO4", "defect": "Si on a site of Hf paired with a vacancy of O", "symbol": "Si_Hf–v_O", "method": "Plane-wave PAW DFT, in a supercell of 144 sites with one k-point away from Γ, Gaussian smearing of 0.01 eV and no symmetry, at 0 K and without vibrations, dispersion or spin–orbit coupling. Each charge starts from its own lowest site, structure and spin, which a search of many sites, rebonded shapes and random moves had found in r²SCAN and HSE06, without strain and with an older build. HSE06 relaxed the atoms to 0.005 eV/Å without strain, and to 0.01 at each strain of the series. DD-r²SCAN and r²SCAN each moved the atoms again, without strain. Each method has its own lattice and elastic constants, and its cutoff's middle is 510 eV in HSE06, 570 eV in DD-r²SCAN and 570 eV in r²SCAN. DD-r²SCAN is a dielectric-dependent global hybrid on r²SCAN, whose 20.5% of exact exchange is the inverse of r²SCAN's optical permittivity. Each relaxed cell was searched for lower electronic states, with an open shell's net spin held. A strained one starts from the unstrained structure and magnetic order, so another form may come lower under strain. Dipoles come from the stress less the perfect supercell's, averaged over the defect's own symmetry. Charged formation energies have Kumagai and Oba's correction, with r²SCAN's static permittivity and its slope in the strain. Their dipoles take the band edge's own slope, in place of the program's estimated offset.", "known_error": "Against measurements, and as a share of their mean size, HSE06 missed the volumes of 12 dopants in Si, Ge, GaAs and diamond by 20% on average, the pressure shifts of 16 levels in Si, Ge, GaAs and InP by 19%, and the traceless dipoles of 6 defects in Si and diamond by 26%, with every clear sign right. Most of those levels' shifts are largely the band's own. No other host was checked, and so no oxide or nitride.", "definitions": "Strain and stress are positive in tension. The conventional cell's a lies along x and its b in the plane of x and y, and tensors are listed as xx, yy, zz, yz, xz and xy. The elastic dipole is minus the formation energy's slope in the strain, with the atoms' chemical potentials fixed. The relaxation volume is that energy's slope in the pressure, where 1 Å³ is 6.24 meV/GPa. It's the crystal's change of volume at a fixed number of sites. An atom's listed neighbours are only its nearest, and may leave out bonds that are over about a tenth longer. So these volumes and the series leave out the new site that a vacancy's atom may take elsewhere, which its formation volume and enthalpy would include. A charged defect's values depend on where its electrons go, and have the Fermi level tied to the valence band's top unless they name the conduction band. Where a strain splits either edge, dipoles and slopes take its mean, while the series takes the highest valence state and the lowest conduction one. Under biaxial strain the crystal is a film on the named plane with a free face, and under uniaxial stress a bar along the named direction with free sides, both by linear elasticity. The values hold only for the printed form and its copies under the host's symmetry. Any form on an unlike site or along an unlike bond wasn't strained, though it can lie close in energy and have slopes of the other sign.", "notes": ["By the search it can also take the charge -2, at which it wasn't strained.", "All the methods share a supercell and k-point that needn't have the host's symmetry. Where an unpaired electron has nearly equal orbitals to choose from, that can pick one or turn the dipole."], "host_crystal": {"space_group": "Pc", "a_b_c_Å": {"HSE06": [5.256, 5.046, 5.072], "DD-r²SCAN": [5.242, 5.034, 5.059], "r²SCAN": [5.265, 5.051, 5.078]}, "β_in_HSE06_degrees": 90.2, "volume_per_atom_Å3": {"HSE06": 11.21, "DD-r²SCAN": 11.13, "r²SCAN": 11.25}, "bulk_modulus_GPa": {"HSE06": 215, "DD-r²SCAN": 227, "r²SCAN": 214}, "elastic_constants_in_HSE06_GPa": {"C11": 370, "C12": 141, "C13": 105, "C22": 415, "C23": 132, "C25": 3, "C33": 406, "C35": 3, "C44": 95, "C46": -2, "C55": 88, "C66": 130}, "band_gap_eV": {"HSE06": 5.63, "DD-r²SCAN": 6.36, "r²SCAN": 4.47}, "gap_under_pressure_meV_per_GPa": {"HSE06": 10.9, "DD-r²SCAN": 13.5, "r²SCAN": 13.0}, "dipole_to_add_per_unit_charge_for_the_conduction_band_in_HSE06_eV": [-0.3, 3.6, 4.3, 0.0, 0.6, 0.0]}, "states": [{"charge": 2, "net_spin_μB": 0, "structure_in_HSE06": {"point_group_within_0.1_Å": "1", "in_words": "One Si has 4 O at 1.66 to 1.70 Å, and lies 0.29 Å from a site of Hf, which in the perfect crystal has 7 neighbours at a mean 2.15 Å. A site of O, which in the perfect crystal has 3 neighbours at a mean 2.11 Å, is empty, with 1 Zr at 2.19 Å, 1 Si at 2.23 Å and 1 Hf at 2.26 Å from its middle. The host's other largest moves are O by 0.92 Å, O by 0.42 Å, O by 0.37 Å and O by 0.35 Å.", "nearest_atoms_Å": ["Si -0.94 -0.41 0.43", "O -1.65 0.85 -0.39", "O 0.12 -1.12 -0.66", "O -0.17 0.42 1.67", "O -1.96 -1.46 1.30", "Zr 1.55 -0.61 -2.29", "Hf 1.92 2.26 0.40", "O 3.24 0.93 -0.54"]}, "Bader_charges_and_volumes_in_HSE06": "Si +3.28 e and 3.0 Å³; the perfect host's Hf +2.78 e and 9.7 Å³; the perfect host's O -1.38 e and 11.9 Å³; the perfect host's Zr +2.74 e and 9.8 Å³", "elastic_dipole_eV": {"HSE06": [0.4, -8.4, -4.5, 2.9, 4.9, -1.7], "DD-r²SCAN": [-0.7, -9.0, -5.0, 2.5, 4.7, -1.7], "r²SCAN": [0.2, -7.8, -4.9, 2.2, 4.4, -1.5]}, "relaxation_volume_Å3": {"HSE06": -2.9, "DD-r²SCAN": -3.3, "r²SCAN": -3.0}, "relaxation_volume_with_the_Fermi_level_at_the_conduction_band_Å3": {"HSE06": 0.6, "DD-r²SCAN": 1.0, "r²SCAN": 1.2}, "slopes_of_the_formation_energy": {"meV_per_%_of_biaxial_strain": {"(0 0 1)": {"HSE06": 54, "DD-r²SCAN": 67, "r²SCAN": 47}}, "meV_per_%_of_strain_under_uniaxial_stress": {"[1 0 0]": {"HSE06": -36, "DD-r²SCAN": -30, "r²SCAN": -35}}}}, {"charge": 0, "net_spin_μB": 0, "structure_in_HSE06": {"point_group_within_0.1_Å": "1", "in_words": "One Si lies between the sites, with 3 O at 1.69 to 1.83 Å. A site of Hf, which in the perfect crystal has 7 neighbours at a mean 2.15 Å, is empty, with 2 O at 2.02 to 2.10 Å and 4 O at 2.28 to 2.50 Å from its middle. A site of O, which in the perfect crystal has 3 neighbours at a mean 2.11 Å, is empty, with 1 Hf at 2.25 Å and 1 Zr at 2.26 Å from its middle.", "nearest_atoms_Å": ["Si -0.23 -0.12 0.68", "O 0.97 0.23 1.81", "O -0.83 -1.62 1.21", "O -1.44 0.77 1.71", "Hf -2.19 1.95 0.02", "O 2.30 0.38 -0.88", "Zr 0.33 1.94 -2.60", "O 1.78 -2.31 -1.33", "O 1.85 -2.24 1.39", "O -1.18 -1.94 -1.37"]}, "Bader_charges_and_volumes_in_HSE06": "Si +1.86 e and 13.5 Å³", "elastic_dipole_eV": {"HSE06": [6.6, 4.1, 9.2, 2.3, -0.6, -0.1], "DD-r²SCAN": [7.0, 4.3, 9.4, 2.5, -0.8, 0.0], "r²SCAN": [7.1, 4.4, 9.1, 2.2, -0.6, 0.0]}, "relaxation_volume_Å3": {"HSE06": 5.1, "DD-r²SCAN": 5.0, "r²SCAN": 5.2}, "slopes_of_the_formation_energy": {"meV_per_%_of_biaxial_strain": {"(0 0 1)": {"HSE06": -53, "DD-r²SCAN": -57, "r²SCAN": -60}}, "meV_per_%_of_strain_under_uniaxial_stress": {"[1 0 0]": {"HSE06": -39, "DD-r²SCAN": -40, "r²SCAN": -42}}}}, {"charge": -1, "net_spin_μB": 1, "structure_in_HSE06": {"point_group_within_0.04_Å": "1", "in_words": "One Si has 2 O at 1.72 to 1.73 Å, and lies 0.87 Å from a site of Hf, which in the perfect crystal has 7 neighbours at a mean 2.15 Å. A site of O, which in the perfect crystal has 3 neighbours at a mean 2.11 Å, is empty, with 1 Si at 1.48 Å, 1 Hf at 2.21 Å and 1 Zr at 2.26 Å from its middle. The largest moments, in μB, are 0.42 on Si.", "nearest_atoms_Å": ["Si 0.47 0.41 0.39", "O 0.93 0.24 2.03", "O 2.03 0.19 -0.34", "Hf -2.25 -1.43 0.41", "Zr 0.15 -1.47 -2.30"]}, "Bader_charges_and_volumes_in_HSE06": "Si +1.28 e and 16.3 Å³", "elastic_dipole_eV": {"HSE06": [0.6, 6.9, 4.5, 0.5, -0.6, -1.0], "DD-r²SCAN": [1.1, 7.3, 4.8, 0.6, -0.9, -1.1], "r²SCAN": [0.8, 6.6, 4.7, 0.6, -0.9, -0.9]}, "relaxation_volume_Å3": {"HSE06": 2.8, "DD-r²SCAN": 3.0, "r²SCAN": 2.9}, "relaxation_volume_with_the_Fermi_level_at_the_conduction_band_Å3": {"HSE06": 1.0, "DD-r²SCAN": 0.8, "r²SCAN": 0.8}, "slopes_of_the_formation_energy": {"meV_per_%_of_biaxial_strain": {"(0 0 1)": {"HSE06": -49, "DD-r²SCAN": -55, "r²SCAN": -45}}, "meV_per_%_of_strain_under_uniaxial_stress": {"[1 0 0]": {"HSE06": 21, "DD-r²SCAN": 19, "r²SCAN": 20}}}}], "levels": [{"transition": "(+2/0)", "notes": ["These charges' lowest forms are different centres, on unlike sites, along unlike axes or with their parts exchanged. So this level and its shifts hold only if the defect can move from one to the other."], "above_the_valence_band_eV": {"HSE06": 4.17, "DD-r²SCAN": 4.62, "r²SCAN": 3.4}, "growth_of_its_distance_from_the_valence_band_meV_per_GPa": {"HSE06": 25, "DD-r²SCAN": 26, "r²SCAN": 26}, "growth_of_its_distance_from_the_conduction_band_meV_per_GPa": {"HSE06": -14, "DD-r²SCAN": -12, "r²SCAN": -13}}, {"transition": "(0/-1)", "above_the_valence_band_eV": {"HSE06": 4.76, "DD-r²SCAN": 5.11, "r²SCAN": 3.85}, "growth_of_its_distance_from_the_valence_band_meV_per_GPa": {"HSE06": -14, "DD-r²SCAN": -13, "r²SCAN": -15}, "growth_of_its_distance_from_the_conduction_band_meV_per_GPa": {"HSE06": 25, "DD-r²SCAN": 26, "r²SCAN": 28}}], "agreement_of_the_methods": "Each of the defect's volumes and slopes has 3 methods. Of the 15 that aren't close to zero, they agree on every sign, and their range is a median 11% of the largest size. They agree on the order of the charges' volumes.", "series_in_HSE06": {"hydrostatic_pressure": {"volume_change_%": [-1.5, 0.0, 1.5], "pressure_GPa": [3.38, 0.0, -3.06], "band_gap_eV": [5.668, 5.627, 5.598], "charge_+2": {"change_in_formation_energy_meV": [-68, 0, 31], "the_same_at_the_conduction_band_meV": [14, 0, -26], "mean_distance_from_Si_to_its_4_nearest_O_Å": [1.68, 1.679, 1.678], "mean_distance_from_an_empty_site_of_O_to_its_neighbours_Å": [2.218, 2.228, 2.235]}, "charge_0": {"change_in_formation_energy_meV": [94, 0, -109], "mean_distance_from_Si_to_its_3_nearest_O_Å": [1.742, 1.74, 1.739], "mean_distance_from_an_empty_site_of_O_to_its_neighbours_less_any_that_has_left_its_site_Å": [2.238, 2.256, 2.274]}, "charge_-1": {"change_in_formation_energy_meV": [49, 0, -59], "mean_distance_from_Si_to_its_2_nearest_O_Å": [1.72, 1.723, 1.726], "mean_distance_from_an_empty_site_of_O_to_its_neighbours_Å": [1.966, 1.982, 1.998]}, "(+2/0)_between_different_centres_above_the_valence_band_eV": [4.247, 4.166, 4.096], "(0/-1)_above_the_valence_band_eV": [4.717, 4.762, 4.812]}, "biaxial_strain_on_(0 0 1)": {"strain_%": [-2.0, -1.0, 0.0, 1.0, 2.0], "stress_GPa": [-10.21, -4.89, 0.0, 4.36, 8.01], "volume_change_per_unit_strain": 1.42, "band_gap_eV": [5.648, 5.638, 5.627, 5.625, 5.643], "rise_of_the_valence_top_beyond_its_mean_slope_meV": [0, -1, 0, -4, -19], "charge_+2": {"change_in_formation_energy_meV": [-220, -82, 0, 10, -66], "the_same_at_the_conduction_band_meV": [-178, -60, 0, 7, -34], "mean_distance_from_Si_to_its_4_nearest_O_Å": [1.682, 1.681, 1.679, 1.677, 1.672], "mean_distance_from_an_empty_site_of_O_to_its_neighbours_Å": [2.203, 2.216, 2.228, 2.235, 2.232]}, "charge_0": {"change_in_formation_energy_meV": [29, 34, 0, -70, -172], "mean_distance_from_Si_to_its_3_nearest_O_Å": [1.742, 1.74, 1.74, 1.739, 1.739], "mean_distance_from_an_empty_site_of_O_to_its_neighbours_less_any_that_has_left_its_site_Å": [2.229, 2.242, 2.256, 2.269, 2.282]}, "charge_-1": {"change_in_formation_energy_meV": [-19, 21, 0, -69, -169], "mean_distance_from_Si_to_its_2_nearest_O_Å": [1.715, 1.719, 1.723, 1.725, 1.726], "mean_distance_from_an_empty_site_of_O_to_its_neighbours_Å": [1.964, 1.973, 1.982, 1.992, 2.001]}, "(+2/0)_between_different_centres_above_the_valence_band_eV": [4.29, 4.224, 4.166, 4.125, 4.113], "(0/-1)_above_the_valence_band_eV": [4.714, 4.749, 4.762, 4.764, 4.765]}, "uniaxial_stress_along_[1 0 0]": {"strain_%": [-1.0, 0.0, 1.0], "stress_GPa": [-3.24, 0.0, 2.98], "volume_change_per_unit_strain": 0.55, "band_gap_eV": [5.607, 5.627, 5.648], "charge_+2": {"change_in_formation_energy_meV": [24, 0, -51], "the_same_at_the_conduction_band_meV": [-15, 0, -8], "mean_distance_from_Si_to_its_4_nearest_O_Å": [1.68, 1.679, 1.678], "mean_distance_from_an_empty_site_of_O_to_its_neighbours_Å": [2.219, 2.228, 2.236]}, "charge_0": {"change_in_formation_energy_meV": [32, 0, -46], "mean_distance_from_Si_to_its_3_nearest_O_Å": [1.739, 1.74, 1.739], "mean_distance_from_an_empty_site_of_O_to_its_neighbours_less_any_that_has_left_its_site_Å": [2.244, 2.256, 2.265]}, "charge_-1": {"change_in_formation_energy_meV": [-29, 0, 15], "mean_distance_from_Si_to_its_2_nearest_O_Å": [1.72, 1.723, 1.726], "mean_distance_from_an_empty_site_of_O_to_its_neighbours_Å": [1.97, 1.982, 1.994]}, "(+2/0)_between_different_centres_above_the_valence_band_eV": [4.169, 4.166, 4.168], "(0/-1)_above_the_valence_band_eV": [4.701, 4.762, 4.823]}}, "run_times": ["HSE06 relaxation and search for lower states of the perfect supercell, in the DFT code (144 atoms): 38 s on one H100.", "HSE06 relaxation and search for lower states, in the DFT code, 3 runs (143 atoms): 34 to 39 s each on one H200.", "HSE06 relaxations and searches for lower states under strain of the perfect supercell, in the DFT code, 2 runs (144 atoms): 71 to 140 s each on one H200.", "HSE06 relaxations and searches for lower states under strain of the perfect supercell, in the DFT code (144 atoms): 72 s on one H100.", "HSE06 relaxations and searches for lower states under strain, in the DFT code, 3 runs (143 atoms): 227 to 295 s each on one H200.", "DD-r²SCAN relaxation and search for lower states of the perfect supercell, in the DFT code (144 atoms): 51 s on one H100.", "DD-r²SCAN relaxation and search for lower states, in the DFT code, 3 runs (143 atoms): 49 to 54 s each on one H200.", "r²SCAN relaxation and search for lower states of the perfect supercell, in the DFT code (144 atoms): 185 s on 8 vCPUs (AMD EPYC).", "r²SCAN relaxation and search for lower states, in the DFT code, 3 runs (143 atoms): 215 to 493 s each on 8 vCPUs (AMD EPYC)."]}